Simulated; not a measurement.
{"property": "how strain changes a point defect's energies", "host": "zinc-blende GaAs", "formula": "GaAs", "defect": "Si on a site of As paired with Si on a site of As", "symbol": "Si_As–Si_As", "method": "Plane-wave PAW DFT, in a supercell of 256 sites with one k-point away from Γ, Gaussian smearing of 0.01 eV and no symmetry, at 0 K and without vibrations, dispersion or spin–orbit coupling. Each charge starts from its own lowest site, structure and spin, which a search of many sites, rebonded shapes and random moves had found in r²SCAN and HSE06, without strain and with an older build. HSE06 relaxed the atoms to 0.005 eV/Å without strain, and to 0.01 at each strain of the series. DD-r²SCAN and r²SCAN each moved the atoms again, without strain. Each method has its own lattice and elastic constants, and its cutoff's middle is 390 eV in HSE06, 450 eV in DD-r²SCAN and 450 eV in r²SCAN. DD-r²SCAN is a dielectric-dependent global hybrid on r²SCAN, whose 8.6% of exact exchange is the inverse of r²SCAN's optical permittivity. G₀W₀ gives only the slope of the host's gap, on r²SCAN's orbitals and lattice and among 6×6×6 k-points, and warned that its gap or screening isn't converged. Each relaxed cell was searched for lower electronic states, with an open shell's net spin held. A strained one starts from the unstrained structure and magnetic order, so another form may come lower under strain. Dipoles come from the stress less the perfect supercell's, averaged over the defect's own symmetry. Charged formation energies have Kumagai and Oba's correction, with r²SCAN's static permittivity and its slope in the strain. Their dipoles take the band edge's own slope, in place of the program's estimated offset.", "known_error": "Against measurements, and as a share of their mean size, HSE06 missed the volumes of 12 dopants in Si, Ge, GaAs and diamond by 20% on average, the pressure shifts of 16 levels in Si, Ge, GaAs and InP by 19%, and the traceless dipoles of 6 defects in Si and diamond by 26%, with every clear sign right. Most of those levels' shifts are largely the band's own. No other host was checked, and so no oxide or nitride.", "definitions": "Strain and stress are positive in tension. The conventional cell's a lies along x and its b in the plane of x and y, and tensors are listed as xx, yy, zz, yz, xz and xy. The elastic dipole is minus the formation energy's slope in the strain, with the atoms' chemical potentials fixed. The relaxation volume is that energy's slope in the pressure, where 1 Å³ is 6.24 meV/GPa. It's the crystal's change of volume at a fixed number of sites. An atom's listed neighbours are only its nearest, and may leave out bonds that are over about a tenth longer. A charged defect's values depend on where its electrons go, and have the Fermi level tied to the valence band's top unless they name the conduction band. Where a strain splits either edge, dipoles and slopes take its mean, while the series takes the highest valence state and the lowest conduction one. Under biaxial strain the crystal is a film on the named plane with a free face, and under uniaxial stress a bar along the named direction with free sides, both by linear elasticity. Slopes are for the printed orientation under each equivalent plane or direction. The series takes at each sign the one that lowers the energy most, as if the defect could turn. Each charge is oriented and turned by itself, so the difference of two charges' printed slopes needn't be a level's.", "notes": ["At the charge -2: In the search this pair lay above its separated parts at every Fermi level, so it isn't bound, and would last only while they can't move."], "host_crystal": {"space_group": "F-43m", "a_b_c_Å": {"HSE06": [5.684, 5.684, 5.684], "DD-r²SCAN": [5.658, 5.658, 5.658], "r²SCAN": [5.668, 5.668, 5.668]}, "volume_per_atom_Å3": {"HSE06": 22.95, "DD-r²SCAN": 22.64, "r²SCAN": 22.76}, "bulk_modulus_GPa": {"HSE06": 72, "DD-r²SCAN": 75, "r²SCAN": 72}, "elastic_constants_in_HSE06_GPa": {"C11": 117, "C12": 50, "C44": 60}, "band_gap_eV": {"HSE06": 1.28, "DD-r²SCAN": 1.4, "r²SCAN": 0.96}, "gap_under_pressure_meV_per_GPa": {"HSE06": 117.0, "DD-r²SCAN": 113.9, "r²SCAN": 110.7, "G₀W₀": 123.9}, "dipole_to_add_per_unit_charge_for_the_conduction_band_in_HSE06_eV": [8.4, 8.4, 8.4, 0.0, 0.0, 0.0]}, "states": [{"charge": 0, "net_spin_μB": 0, "structure_in_HSE06": {"point_group_within_0.04_Å": "mm2", "in_words": "One Si has 4 Ga at 2.39 to 2.48 Å, and lies on a site of As, which in the perfect crystal has 4 neighbours at a mean 2.46 Å. A second has the same distances.", "nearest_atoms_Å": ["Si 0.00 1.37 -1.37", "Si 0.00 -1.37 1.37", "Ga 1.34 -2.79 0.00", "Ga 1.34 2.79 0.00", "Ga 1.34 0.00 2.79", "Ga 1.34 0.00 -2.79", "Ga -1.51 -2.75 2.75", "Ga -1.51 2.75 -2.75", "Ga -1.55 0.00 0.00"]}, "Bader_charges_and_volumes_in_HSE06": "Si -0.28 e and 25.1 Å³; Si -0.28 e and 25.1 Å³; the perfect host's As -0.82 e and 29.4 Å³; the perfect host's Ga +0.82 e and 16.5 Å³", "elastic_dipole_eV": {"HSE06": [3.1, -2.6, -2.6, 6.9, 0.0, 0.0], "DD-r²SCAN": [2.7, -2.6, -2.6, 7.0, 0.0, 0.0], "r²SCAN": [2.1, -2.5, -2.5, 6.7, 0.0, 0.0]}, "relaxation_volume_Å3": {"HSE06": -1.5, "DD-r²SCAN": -1.7, "r²SCAN": -2.1}, "slopes_of_the_formation_energy": {"meV_per_%_of_biaxial_strain": {"(0 0 1), (0 1 0)": {"HSE06": -27, "DD-r²SCAN": -23, "r²SCAN": -17}, "(1 0 0)": {"HSE06": 78, "DD-r²SCAN": 74, "r²SCAN": 68}}, "meV_per_%_of_strain_under_uniaxial_stress": {"[1 1 0], [1 -1 0], [1 0 -1], [1 0 1]": {"HSE06": -13, "DD-r²SCAN": -11, "r²SCAN": -9}, "[0 1 1]": {"HSE06": -33, "DD-r²SCAN": -35, "r²SCAN": -35}, "[0 1 -1]": {"HSE06": 109, "DD-r²SCAN": 107, "r²SCAN": 102}}}}, {"charge": -1, "net_spin_μB": 1, "structure_in_HSE06": {"point_group_within_0.04_Å": "mm2", "in_words": "One Si has 4 Ga at 2.39 to 2.45 Å, and lies on a site of As, which in the perfect crystal has 4 neighbours at a mean 2.46 Å. One Si has 4 Ga at 2.39 to 2.44 Å, and lies on a site of As, which in the perfect crystal has 4 neighbours at a mean 2.46 Å. The largest moments, in μB, are 0.14 on Si, 0.14 on Si and 0.10 on Ga.", "nearest_atoms_Å": ["Si 0.00 1.39 -1.39", "Si 0.00 -1.39 1.39", "Ga 1.36 2.79 -0.02", "Ga 1.36 0.02 -2.79", "Ga 1.36 -0.02 2.79", "Ga 1.36 -2.79 0.02", "Ga -1.44 2.77 -2.77", "Ga -1.44 -2.77 2.77", "Ga -1.45 0.00 0.00"]}, "Bader_charges_and_volumes_in_HSE06": "Si -0.29 e and 24.7 Å³; Si -0.29 e and 24.7 Å³", "elastic_dipole_eV": {"HSE06": [1.3, -1.6, -1.6, 3.4, 0.0, 0.0], "DD-r²SCAN": [1.1, -1.6, -1.6, 3.5, 0.0, 0.0], "r²SCAN": [0.7, -1.8, -1.8, 3.4, 0.0, 0.0]}, "relaxation_volume_Å3": {"HSE06": -1.4, "DD-r²SCAN": -1.6, "r²SCAN": -2.1}, "relaxation_volume_with_the_Fermi_level_at_the_conduction_band_Å3": {"HSE06": -20.2, "DD-r²SCAN": -19.8, "r²SCAN": -19.8}, "slopes_of_the_formation_energy": {"meV_per_%_of_biaxial_strain": {"(0 0 1), (0 1 0)": {"HSE06": -10, "DD-r²SCAN": -9, "r²SCAN": -4}, "(1 0 0)": {"HSE06": 43, "DD-r²SCAN": 42, "r²SCAN": 41}}, "meV_per_%_of_strain_under_uniaxial_stress": {"[1 1 0], [1 -1 0], [1 0 -1], [1 0 1]": {"HSE06": -5, "DD-r²SCAN": -4, "r²SCAN": -2}, "[0 1 1]": {"HSE06": -14, "DD-r²SCAN": -15, "r²SCAN": -14}, "[0 1 -1]": {"HSE06": 56, "DD-r²SCAN": 56, "r²SCAN": 55}}}}, {"charge": -2, "net_spin_μB": 0, "structure_in_HSE06": {"point_group_within_0.04_Å": "mm2", "in_words": "One Si has 4 Ga at 2.37 to 2.39 Å, and lies on a site of As, which in the perfect crystal has 4 neighbours at a mean 2.46 Å. A second has the same distances.", "nearest_atoms_Å": ["Si 0.00 1.41 -1.41", "Si 0.00 -1.41 1.41", "Ga -1.34 2.80 -2.80", "Ga -1.34 -2.80 2.80", "Ga 1.40 2.78 -0.05", "Ga 1.40 0.05 -2.78", "Ga 1.40 -0.05 2.78", "Ga -1.31 0.00 0.00", "Ga 1.40 -2.78 0.05"]}, "Bader_charges_and_volumes_in_HSE06": "Si -0.28 e and 24.0 Å³; Si -0.28 e and 24.0 Å³", "elastic_dipole_eV": {"HSE06": [-0.3, -0.1, -0.1, 0.0, 0.0, 0.0], "DD-r²SCAN": [-0.3, -0.2, -0.2, 0.0, 0.0, 0.0], "r²SCAN": [-0.6, -0.5, -0.5, 0.0, 0.0, 0.0]}, "relaxation_volume_Å3": {"HSE06": -0.4, "DD-r²SCAN": -0.5, "r²SCAN": -1.1}, "relaxation_volume_with_the_Fermi_level_at_the_conduction_band_Å3": {"HSE06": -37.9, "DD-r²SCAN": -37.0, "r²SCAN": -36.6}, "slopes_of_the_formation_energy": {"meV_per_%_of_biaxial_strain": {"(0 0 1), (0 1 0)": {"HSE06": 3, "DD-r²SCAN": 4, "r²SCAN": 7}, "(1 0 0)": {"HSE06": 0, "DD-r²SCAN": 1, "r²SCAN": 4}}, "meV_per_%_of_strain_under_uniaxial_stress": {"[1 1 0], [1 -1 0], [1 0 -1], [1 0 1]": {"HSE06": 1, "DD-r²SCAN": 2, "r²SCAN": 3}, "[0 1 1], [0 1 -1]": {"HSE06": 0, "DD-r²SCAN": 0, "r²SCAN": 2}}}}], "levels": [{"transition": "(0/-1)", "above_the_valence_band_eV": {"HSE06": 0.09, "DD-r²SCAN": 0.12, "r²SCAN": 0.03}, "growth_of_its_distance_from_the_valence_band_meV_per_GPa": {"HSE06": 1, "DD-r²SCAN": 1, "r²SCAN": 0}, "growth_of_its_distance_from_the_conduction_band_meV_per_GPa": {"HSE06": 116, "DD-r²SCAN": 113, "r²SCAN": 110}}, {"transition": "(-1/-2)", "above_the_valence_band_eV": {"HSE06": 0.34, "DD-r²SCAN": 0.37, "r²SCAN": 0.25}, "growth_of_its_distance_from_the_valence_band_meV_per_GPa": {"HSE06": 6, "DD-r²SCAN": 7, "r²SCAN": 6}, "growth_of_its_distance_from_the_conduction_band_meV_per_GPa": {"HSE06": 111, "DD-r²SCAN": 107, "r²SCAN": 105}}], "agreement_of_the_methods": "Each of the defect's volumes and slopes has 3 methods. Of the 17 that aren't close to zero, they agree on every sign, and their range is a median 6% of the largest size. They agree on the order of the charges' volumes.", "series_in_HSE06": {"hydrostatic_pressure": {"volume_change_%": [-1.5, 0.0, 1.5], "pressure_GPa": [1.12, 0.0, -1.04], "band_gap_eV": [1.413, 1.285, 1.158], "charge_0": {"change_in_formation_energy_meV": [-12, 0, 9], "mean_distance_from_Si_to_its_4_nearest_Ga_Å": [2.417, 2.431, 2.443]}, "charge_-1": {"change_in_formation_energy_meV": [-10, 0, 7], "mean_distance_from_Si_to_its_4_nearest_Ga_Å": [2.398, 2.41, 2.422]}, "charge_-2": {"change_in_formation_energy_meV": [-3, 0, -1], "mean_distance_from_Si_to_its_4_nearest_Ga_Å": [2.371, 2.382, 2.393]}, "(0/-1)_above_the_valence_band_eV": [0.095, 0.093, 0.091], "(-1/-2)_above_the_valence_band_eV": [0.351, 0.343, 0.335]}, "biaxial_strain_on_(0 0 1)_unless_another_is_named": {"strain_%": [-2.0, -1.0, 0.0, 1.0, 2.0], "stress_GPa": [-2.67, -1.29, 0.0, 1.2, 2.32], "volume_change_per_unit_strain": 1.15, "band_gap_eV": [1.392, 1.342, 1.285, 1.114, 0.947], "rise_of_the_valence_top_beyond_its_mean_slope_meV": [82, 39, 0, 72, 141], "what_spin–orbit_coupling_would_add_to_that_rise_meV": [1, 1, 0, -29, -48], "charge_0": {"plane": ["(1 0 0)", "(1 0 0)", null, "(0 0 1)", "(0 0 1)"], "change_in_formation_energy_meV": [-194, -88, 0, -40, -96], "mean_distance_from_Si_to_its_4_nearest_Ga_Å": [2.417, 2.425, 2.431, 2.44, 2.447]}, "charge_-1": {"plane": ["(1 0 0)", "(1 0 0)", null, "(0 0 1)", "(0 0 1)"], "change_in_formation_energy_meV": [-184, -86, 0, -88, -179], "mean_distance_from_Si_to_its_4_nearest_Ga_Å": [2.393, 2.401, 2.41, 2.419, 2.428]}, "charge_-2": {"plane": ["(0 0 1)", "(0 0 1)", null, "(1 0 0)", "(1 0 0)"], "change_in_formation_energy_meV": [-171, -80, 0, -145, -284], "mean_distance_from_Si_to_its_4_nearest_Ga_Å": [2.365, 2.373, 2.382, 2.391, 2.399]}, "(0/-1)_above_the_valence_band_eV": [0.102, 0.095, 0.093, 0.045, 0.01], "(-1/-2)_above_the_valence_band_eV": [0.356, 0.349, 0.343, 0.286, 0.239]}, "uniaxial_stress_along_[1 1 0]_unless_another_is_named": {"strain_%": [-1.0, 0.0, 1.0], "stress_GPa": [-1.25, 0.0, 1.19], "volume_change_per_unit_strain": 0.56, "band_gap_eV": [1.27, 1.285, 1.2], "rise_of_the_valence_top_beyond_its_mean_slope_meV": [59, 0, 34], "what_spin–orbit_coupling_would_add_to_that_rise_meV": [-24, 0, -7], "charge_0": {"direction": ["[0 1 -1]", null, "[0 1 1]"], "change_in_formation_energy_meV": [-118, 0, -31], "mean_distance_from_Si_to_its_4_nearest_Ga_Å": [2.427, 2.431, 2.434]}, "charge_-1": {"direction": ["[0 1 -1]", null, "[0 1 1]"], "change_in_formation_energy_meV": [-120, 0, -48], "mean_distance_from_Si_to_its_4_nearest_Ga_Å": [2.406, 2.41, 2.414]}, "charge_-2": {"direction": ["[1 1 0]", null, "[0 1 1]"], "change_in_formation_energy_meV": [-120, 0, -69], "mean_distance_from_Si_to_its_4_nearest_Ga_Å": [2.378, 2.382, 2.386]}, "(0/-1)_above_the_valence_band_eV": [0.092, 0.093, 0.077], "(-1/-2)_above_the_valence_band_eV": [0.342, 0.343, 0.322]}}, "run_times": ["HSE06 relaxation and search for lower states of the perfect supercell, in the DFT code (256 atoms): 90 s on one H200.", "HSE06 relaxation and search for lower states, in the DFT code, 3 runs (256 atoms): 97 to 133 s each on one H100.", "HSE06 relaxations and searches for lower states under strain of the perfect supercell, in the DFT code, 6 runs (256 atoms): 166 to 311 s each on one H200.", "HSE06 relaxations and searches for lower states under strain, in the DFT code, 3 runs (256 atoms): 698 to 765 s each on one H100.", "DD-r²SCAN relaxation and search for lower states of the perfect supercell, in the DFT code (256 atoms): 122 s on one H200.", "DD-r²SCAN relaxation and search for lower states, in the DFT code, 3 runs (256 atoms): 121 to 175 s each on one H100.", "r²SCAN relaxation and search for lower states of the perfect supercell, in the DFT code (256 atoms): 281 s on 32 vCPUs (AMD EPYC).", "r²SCAN relaxation and search for lower states, in the DFT code, 3 runs (256 atoms): 536 to 1,123 s each on 32 vCPUs (AMD EPYC 9755, Intel Xeon 6975P-C)."]}